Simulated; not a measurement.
{"series": "A film of a wurtzite-type crystal (0001), 8 cation planes thick, at the polar bulk's lattice, between Al(111) electrodes, polarised upwards, with one N vacancy in the outermost layer at the top face", "what_changes": "the film", "about": "These values are gathered from the members' own records, and the series may have further members that aren't given here. A pair of members is compared in the methods that have both. The methods disagree on it if two put it in opposite orders, each by more than any stated margin, and it's otherwise too close to tell if one is within that margin. Signs are counted likewise. A percentage is null where the mean size is within the margin. Agreement between methods doesn't show that they're right.", "quantities": [{"quantity": "the energy to make the defect, in eV, against half of N₂", "methods_and_checks": ["Each is a shorted, periodic stack at 0 K, relaxed in r²SCAN+rVV10 in VASP from one domain, with interfaces that the learned potential PET-MAD proposed. The other methods are single points on that structure. The electrodes are strained onto the film, by amounts and in cells that can differ between members. An alloy is one ordered arrangement. A stack with an electrode of pure Fe, Co or Ni has collinear spin, and any other has no spin, even if it's magnetic. A defect can trade electrons with the electrodes, and a charged one is then a sheet of charge, which can cost more than a dilute one would. These energies have no measured values to be checked against. Faces of nearly the same energy can have very different barriers, and the search can miss a lower one. Between HfO₂, Hf₀.₅Zr₀.₅O₂ and ZrO₂ on one electrode, beyond the usual shift between those films, 30% of the barriers differed by over 0.25 eV (14% of their mean), and the worst by 2.5 eV, which can reverse the change on switching. So such a difference may come from the face that was found, and not from the film or electrode."], "members": [{"member": "AlN", "note": "There is one in 58 Å², and the emptied site is 16.8 Å above the bottom cation plane. Its cell has 58 Å², with an electrode strained by up to 3%. It has doubts on a distorted electrode.", "r²SCAN+rVV10": 4.53, "PBEsol": 3.93, "LDA": 4.44, "RPBE": 3.36}, {"member": "Al₀.₆₇Sc₀.₃₃N", "note": "There is one in 55 Å², and the emptied site is 16.9 Å above the bottom cation plane. Its cell has 55 Å², with an electrode strained by up to 1%. It has doubts on a distorted electrode.", "r²SCAN+rVV10": 4.0, "PBEsol": 3.55, "LDA": 3.99, "RPBE": 3.02}], "agreement": {"margin": 0.05, "all methods": {"on_each_member's_sign": {"agree": 2, "disagree": 0}, "on_each_pair's_order": {"agree": 1, "disagree": 0}}, "PBEsol against r²SCAN+rVV10": {"on_each_member's_sign": {"agree": 2, "disagree": 0}, "on_each_pair's_order": {"agree": 1, "disagree": 0}, "mean_difference": -0.525, "mean_absolute_difference_as_percent_of_the_mean_size": 12.3, "mean_absolute_difference_in_changes_between_members_as_percent_of_their_mean_size": 28.3}, "LDA against r²SCAN+rVV10": {"on_each_member's_sign": {"agree": 2, "disagree": 0}, "on_each_pair's_order": {"agree": 1, "disagree": 0}, "mean_difference": -0.05, "mean_absolute_difference_as_percent_of_the_mean_size": 1.2, "mean_absolute_difference_in_changes_between_members_as_percent_of_their_mean_size": 15.1}, "RPBE against r²SCAN+rVV10": {"on_each_member's_sign": {"agree": 2, "disagree": 0}, "on_each_pair's_order": {"agree": 1, "disagree": 0}, "mean_difference": -1.08, "mean_absolute_difference_as_percent_of_the_mean_size": 25.2, "mean_absolute_difference_in_changes_between_members_as_percent_of_their_mean_size": 35.8}}}]}